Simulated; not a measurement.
{"formula": "Ca5Sb3Br", "space_group": "P6_3/mcm", "property": "Bader charges", "method": {"name": "r²SCAN+rVV10, with Bader's analysis of the density", "program": "our DFT code", "known_error": "In our tests on over 100 crystals, our DFT code's and VASP's mean charges of an element differed by 0.01 e in the median, and by about 0.3 e at most, in perchlorates, where our DFT code's match a calculation with all the electrons."}, "notes": ["A Bader charge is not an oxidation state: in a salt it's usually smaller, and in an alloy it also counts how the atoms share the space.", "Our own script averages the atoms' charges, and gives any maximum of the density on a bond between two like atoms of a non-metal or metalloid to those atoms.", "The values leave out spin–orbit coupling."], "caution": "The crystal's structure or ground state is in some doubt; see the notes after the results.", "structure": {"cell": {"a": 9.121, "c": 7.128}, "sites": [["Ca", "4d", "1/3", "2/3", 0], ["Ca", "6g", 0.2627, 0, 0.25], ["Sb", "6g", 0.6086, 0, 0.25], ["Br", "2b", 0, 0, 0]], "relaxed_in": "r²SCAN+rVV10", "starting_structure": "a guess, made by putting other elements into another crystal's structure, and relaxing or resizing it with learned potentials"}, "values": {"mean_charges_e": {"Ca": 1.4, "Sb": -2.03, "Br": -0.91}, "mean_basin_volumes_Å3": {"Ca": 15.1, "Sb": 50.3, "Br": 30.3}}, "ground_state": {"method": "r²SCAN+rVV10", "program": "our DFT code", "energy_above_hull_meV_per_atom": 0, "magnetic_order": "none"}, "notes_on_the_results": {"notes": ["The remaining notes are on the crystal's structure and ground state.", "In r²SCAN+rVV10, a gap as narrow as this crystal's is often half the real one, or less."]}, "run_times": {"this_property": ["Our DFT code, r²SCAN+rVV10 single point with Bader charges (18 atoms, 96 k-points): 43 s on 4 vCPUs (Intel Xeon)."]}}